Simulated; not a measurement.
{"series": "Local modes of S_O–H_i(+1) across hosts", "what_changes": "the host", "about": "These values are gathered from the members' own records, and the series may have further members that aren't given here. A pair of members is compared in the methods that have both. The methods disagree on it if two put it in opposite orders, each by more than any stated margin, and it's otherwise too close to tell if one is within that margin. Signs are counted likewise. A percentage is null where the mean size is within the margin. Agreement between methods doesn't show that they're right.", "quantities": [{"quantity": "the harmonic wavenumber of the highest local vibrational mode of the defect's light atoms and their neighbours, in cm⁻¹", "methods_and_checks": ["Plane-wave PAW DFT in VASP, by finite displacements, in cells of 64 to 224 sites. Each method relaxes the defect itself, on one fixed lattice. A mode counts as local only outside the host's phonon bands, so a defect with none may still vibrate faster than one whose mode lies in a gap between them. Another method's value is for the mode that is highest in r²SCAN, though it may not be that method's own highest. It's r²SCAN's value times their ratio, which may be from a smaller cell or fewer k-points. A small v is a vacancy. For modes of H, r²SCAN passed a check against 43 measured lines, mostly stretches, in Si, Ge, III–V and II–VI compounds and oxides. Taking the anharmonic fundamental where one is given, it was 3.3% off on average and 12% at worst, and its changes between defects in one host were 15% off, with the right sign in all 61 that were over 3%. Ten of those stretches have only a harmonic value, which was 5% too high on average. With the same anharmonic shifts, HSE06 was about 4% off (mostly too high), PBEsol 6% (mostly too low) and RPBE 3%."], "members": [{"member": "monoclinic HfO₂", "note": "In r²SCAN it lies 334% above the host's phonon bands. The light atom with the largest share is H (94%), which is nearest to O at 0.97 Å and Hf at 2.43 Å.", "r²SCAN": 3557.0, "HSE06": 3615.0, "PBEsol": 3329.0, "RPBE": 3482.0}, {"member": "wurtzite ZnO", "note": "In r²SCAN it lies 496% above the host's phonon bands. The light atom with the largest share is H (94%), which is nearest to O at 0.98 Å.", "r²SCAN": 3477.0, "HSE06": 3592.0, "PBEsol": 3292.0, "RPBE": 3336.0}, {"member": "α-quartz SiO₂", "note": "In r²SCAN it lies 98% above the host's phonon bands. The light atom with the largest share is H (97%), which is nearest to S at 1.36 Å.", "r²SCAN": 2429.0, "HSE06": 2478.0, "PBEsol": 2168.0, "RPBE": 2370.0}, {"member": "β-Ga₂O₃", "note": "In r²SCAN it lies 327% above the host's phonon bands. The light atom with the largest share is H (94%), which is nearest to O at 0.98 Å. Its form may be metastable in r²SCAN.", "r²SCAN": 3451.0, "HSE06": 3570.0, "PBEsol": 3248.0, "RPBE": 3369.0}], "agreement": {"margin": 10.0, "all methods": {"on_each_member's_sign": {"agree": 4, "disagree": 0}, "on_each_pair's_order": {"agree": 5, "disagree": 1}}, "HSE06 against r²SCAN": {"on_each_member's_sign": {"agree": 4, "disagree": 0}, "on_each_pair's_order": {"agree": 6, "disagree": 0}, "mean_difference": 85.2, "mean_absolute_difference_as_percent_of_the_mean_size": 2.6, "mean_absolute_difference_in_changes_between_members_as_percent_of_their_mean_size": 7.8}, "PBEsol against r²SCAN": {"on_each_member's_sign": {"agree": 4, "disagree": 0}, "on_each_pair's_order": {"agree": 6, "disagree": 0}, "mean_difference": -219.0, "mean_absolute_difference_as_percent_of_the_mean_size": 6.8, "mean_absolute_difference_in_changes_between_members_as_percent_of_their_mean_size": 7.4}, "RPBE against r²SCAN": {"on_each_member's_sign": {"agree": 4, "disagree": 0}, "on_each_pair's_order": {"agree": 5, "disagree": 1}, "mean_difference": -89.2, "mean_absolute_difference_as_percent_of_the_mean_size": 2.8, "mean_absolute_difference_in_changes_between_members_as_percent_of_their_mean_size": 7.4}}}]}